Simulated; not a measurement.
{"series": "Ordered monolayers: R = 11-aminoundecyl; bare Pt(111); 4.28 molecules per nm²", "what_changes": "the head", "about": "These values are gathered from the members' own records, and the series may have further members that aren't given here. A pair of members is compared in the methods that have both. The methods disagree on it if two put it in opposite orders, each by more than any stated margin, and it's otherwise too close to tell if one is within that margin. Signs are counted likewise. A percentage is null where the mean size is within the margin. Agreement between methods doesn't show that they're right.", "quantities": [{"quantity": "the energy of the equation, per molecule, in eV", "methods_and_checks": ["Plane-wave PAW DFT in VASP 6.6.1, at 0 K with no vibrations. rev-vdW-DF2 relaxed the structures, and r²SCAN+rVV10, optB88-vdW and BEEF-vdW are single points on those. These calculations missed our marks against measured monolayers, as their changes of work function are off by 69 to 87%, mostly too negative, and their energies are unchecked. A second, harder search of 55 random layers found a packing over 0.1 eV lower for 3 of them, by up to 0.3 eV (16%). It moved their changes of work function, which depend strongly on the packing, by about 0.14 eV (12%) on average, and by up to 1.6 eV."], "members": [{"member": "R–COOH → RCOO* + ½ H₂", "rev-vdW-DF2": -1.19, "r²SCAN+rVV10": -1.37, "optB88-vdW": -1.63, "BEEF-vdW": -0.51}, {"member": "R–PO(OH)₂ → RPO₃H* + ½ H₂", "rev-vdW-DF2": -1.73, "r²SCAN+rVV10": -1.93, "optB88-vdW": -2.22, "BEEF-vdW": -1.11}, {"member": "R–SH → RS* + ½ H₂", "rev-vdW-DF2": -2.49, "r²SCAN+rVV10": -2.67, "optB88-vdW": -2.79, "BEEF-vdW": -1.8}], "agreement": {"margin": 0.1, "all methods": {"on_each_member's_sign": {"agree": 3, "disagree": 0}, "on_each_pair's_order": {"agree": 3, "disagree": 0}}, "r²SCAN+rVV10 against rev-vdW-DF2": {"on_each_member's_sign": {"agree": 3, "disagree": 0}, "on_each_pair's_order": {"agree": 3, "disagree": 0}, "mean_difference": -0.187, "mean_absolute_difference_as_percent_of_the_mean_size": 10.4, "mean_absolute_difference_in_changes_between_members_as_percent_of_their_mean_size": 1.5}, "optB88-vdW against rev-vdW-DF2": {"on_each_member's_sign": {"agree": 3, "disagree": 0}, "on_each_pair's_order": {"agree": 3, "disagree": 0}, "mean_difference": -0.41, "mean_absolute_difference_as_percent_of_the_mean_size": 22.7, "mean_absolute_difference_in_changes_between_members_as_percent_of_their_mean_size": 14.6}, "BEEF-vdW against rev-vdW-DF2": {"on_each_member's_sign": {"agree": 3, "disagree": 0}, "on_each_pair's_order": {"agree": 3, "disagree": 0}, "mean_difference": 0.663, "mean_absolute_difference_as_percent_of_the_mean_size": 36.8, "mean_absolute_difference_in_changes_between_members_as_percent_of_their_mean_size": 5.4}}}, {"quantity": "the change of work function, in eV", "methods_and_checks": ["Plane-wave PAW DFT in VASP 6.6.1, at 0 K with no vibrations. rev-vdW-DF2 relaxed the structures, and r²SCAN+rVV10, optB88-vdW and BEEF-vdW are single points on those. These calculations missed our marks against measured monolayers, as their changes of work function are off by 69 to 87%, mostly too negative, and their energies are unchecked. A second, harder search of 55 random layers found a packing over 0.1 eV lower for 3 of them, by up to 0.3 eV (16%). It moved their changes of work function, which depend strongly on the packing, by about 0.14 eV (12%) on average, and by up to 1.6 eV."], "members": [{"member": "R–COOH → RCOO* + ½ H₂", "rev-vdW-DF2": -2.72, "r²SCAN+rVV10": -2.72, "optB88-vdW": -2.67, "BEEF-vdW": -2.53}, {"member": "R–PO(OH)₂ → RPO₃H* + ½ H₂", "rev-vdW-DF2": -2.88, "r²SCAN+rVV10": -2.86, "optB88-vdW": -2.83, "BEEF-vdW": -2.66}, {"member": "R–SH → RS* + ½ H₂", "rev-vdW-DF2": -2.5, "r²SCAN+rVV10": -2.49, "optB88-vdW": -2.46, "BEEF-vdW": -2.32}], "agreement": {"margin": 0.3, "all methods": {"on_each_member's_sign": {"agree": 3, "disagree": 0}, "on_each_pair's_order": {"agree": 1, "disagree": 0, "too_close_to_tell": 2}}, "r²SCAN+rVV10 against rev-vdW-DF2": {"on_each_member's_sign": {"agree": 3, "disagree": 0}, "on_each_pair's_order": {"agree": 1, "disagree": 0, "too_close_to_tell": 2}, "mean_difference": 0.01, "mean_absolute_difference_as_percent_of_the_mean_size": 0.4, "mean_absolute_difference_in_changes_between_members_as_percent_of_their_mean_size": null}, "optB88-vdW against rev-vdW-DF2": {"on_each_member's_sign": {"agree": 3, "disagree": 0}, "on_each_pair's_order": {"agree": 1, "disagree": 0, "too_close_to_tell": 2}, "mean_difference": 0.0467, "mean_absolute_difference_as_percent_of_the_mean_size": 1.7, "mean_absolute_difference_in_changes_between_members_as_percent_of_their_mean_size": null}, "BEEF-vdW against rev-vdW-DF2": {"on_each_member's_sign": {"agree": 3, "disagree": 0}, "on_each_pair's_order": {"agree": 1, "disagree": 0, "too_close_to_tell": 2}, "mean_difference": 0.197, "mean_absolute_difference_as_percent_of_the_mean_size": 7.3, "mean_absolute_difference_in_changes_between_members_as_percent_of_their_mean_size": null}}}]}